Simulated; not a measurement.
{"formula": "Ag3Mg4Mo6O24", "space_group": "P-1", "property": "Bader charges", "method": {"name": "r²SCAN, with Bader's analysis of the density", "program": "our DFT code", "known_error": "In our tests on over 100 crystals, our DFT code's and VASP's mean charges of an element differed by 0.01 e in the median, and by about 0.3 e at most, in perchlorates, where our DFT code's match a calculation with all the electrons."}, "notes": ["Sites are numbered by element in the order of the structure's list, and are given only where an element's atoms differ by 0.05 e or more.", "A Bader charge is not an oxidation state: in a salt it's usually smaller, and in an alloy it also counts how the atoms share the space.", "Our own script averages the atoms' charges, and gives any maximum of the density on a bond between two like atoms of a non-metal or metalloid to those atoms.", "Electrons between the atoms, as in an electride, count as an atom's unless the density has a maximum there.", "The remaining notes are on the crystal's structure and ground state.", "Without a U, r²SCAN can turn an insulating oxide or halide with moments into a metal.", "r²SCAN can give a metal moments that are too large, or that the real one lacks, and can choose the wrong order."], "caution": "The crystal's structure or ground state is in some doubt; see the notes after the results.", "structure": {"cell": {"a": 6.957, "b": 8.594, "c": 10.32, "alpha": 108.55, "beta": 104.57, "gamma": 102.98}, "sites": [["Ag", "1a", 0, 0, 0], ["Ag", "2i", 0.332, 0.8488, 0.359], ["Mg", "2i", 0.0311, 0.6922, 0.5164], ["Mg", "2i", 0.3747, 0.4651, 0.1039], ["Mo", "2i", 0.1158, 0.5964, 0.8365], ["Mo", "2i", 0.2101, 0.1622, 0.7606], ["Mo", "2i", 0.4098, 0.2492, 0.3653], ["O", "2i", 0.0225, 0.227, 0.6549], ["O", "2i", 0.0804, 0.5583, 0.6497], ["O", "2i", 0.119, 0.513, 0.1501], ["O", "2i", 0.1537, 0.9391, 0.6729], ["O", "2i", 0.1653, 0.8167, 0.927], ["O", "2i", 0.2049, 0.2122, 0.9407], ["O", "2i", 0.2578, 0.3235, 0.4665], ["O", "2i", 0.2745, 0.0247, 0.2543], ["O", "2i", 0.3301, 0.5331, 0.9214], ["O", "2i", 0.3367, 0.7203, 0.5108], ["O", "2i", 0.4321, 0.3576, 0.2496], ["O", "2i", 0.4634, 0.2685, 0.7652]], "relaxed_in": "r²SCAN", "starting_structure": "a guess, made by putting other elements into another crystal's structure, and relaxing or resizing it with learned potentials"}, "values": {"mean_charges_e": {"Ag": 0.88, "Mg": 1.78, "Mo": 2.74, "O": -1.09}, "charges_of_unlike_sites_e": {"Ag1": 0.95, "Ag2": 0.84, "O1": -1.14, "O2": -1.19, "O3": -1.08, "O4": -1.06, "O5": -0.93, "O6": -1.09, "O7": -1.07, "O8": -1.0, "O9": -1.24, "O10": -1.11, "O11": -1.09, "O12": -1.09}, "mean_basin_volumes_Å3": {"Ag": 18.7, "Mg": 4.7, "Mo": 10.9, "O": 16.0}}, "ground_state": {"method": "r²SCAN", "program": "our DFT code", "energy_above_hull_meV_per_atom": 1, "magnetic_order": "ferromagnetic", "kind_of_order_is_decided_in_this_method": false}, "notes_on_the_results": {"notes": ["The remaining notes are on the crystal's structure and ground state.", "The magnetic order is undecided, since the lowest states are too close to rank with confidence.", "The ground state's Fermi level lies about 0.6 eV above a gap of about 0.4 eV, with 5 electrons between them for every 37 atoms, and about 0.1 eV below a gap of about 2.8 eV, with 1 hole between them for every 37 atoms. A functional without exact exchange, or a high symmetry, can spread out a carrier that the real crystal traps."]}, "run_times": {"this_property": ["Our DFT code, r²SCAN single point with Bader charges (37 atoms, 256 k-points, spin-polarised): 6.7 min on 16 vCPUs (AMD EPYC)."]}}